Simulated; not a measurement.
{"title": "Ordered monolayers of R–SH (R = butyl) on bare Cu₂O(111)", "method": "Plane-wave PAW DFT in VASP 6.6.1, at 0 K with no vibrations. rev-vdW-DF2 relaxed the structures, and r²SCAN+rVV10, optB88-vdW and BEEF-vdW are single points on those. The three vdW-DFs use VASP's recommended PAW datasets at 500 eV, and r²SCAN+rVV10 harder ones at 600 eV. The single points have real-space projectors, a dipole correction and on a metal a finer mesh of k-points than the relaxations. Smearing is Gaussian, of 0.15 eV on a metal and otherwise 0.03, and energies are extrapolated to none. At each density, rigid molecules with extended chains were packed from random starts, the learned potential PET-MAD-S with D3 relaxed and varied the best of those, and DFT relaxed the lowest few. The free molecule is the lowest of up to four conformers, with its chain extended. A second search on the potential began from the lowest arrangements of the heads and their protons that it had found with ethyl tails.", "known_errors": "This kind of calculation missed our marks against measured monolayers, each of which was compared at its measured density, or else at the one with the lowest energy per molecule. For 33 layers the change of work function was off by 0.5 to 0.6 eV (69 to 87%, by the functional), mostly too negative, which is about as poor as guessing one value. Only 8 of those were measured from a clean face, and there rev-vdW-DF2 was off by 0.4 eV (56%). The tilts of 22 were off by 23° (109%), mostly too large. The thicknesses of 13 were off by 18%, and the densities of 18 by 19%, both mostly too small. The energies are unchecked. A second, harder search of 55 random layers found a packing over 0.1 eV lower for 3 of them, by up to 0.3 eV (16%). It moved their changes of work function, which depend strongly on the packing, by about 0.14 eV (12%) on average, and by up to 1.6 eV. Finer k-points moved 16 layers' energies by at most 0.02 eV (0.3% on average). The layer is a perfect crystal with at most three molecules in its cell, on a flat face. So small a cell can space the heads unevenly, which overstates a layer's crowding. A real layer has disordered chains, domains and pinholes, and may rebuild the face, as thiolates do on Cu, Ag and Au by binding adatoms. The search started from the stated form of the head, with acidic protons free to move, so another form may be lower. No barrier to forming the layer, or to its falling apart, was calculated. The energies leave out the entropy that a gas loses on binding, and any solvent, so they don't by themselves say which density forms. ", "face": {"name": "bare Cu₂O(111)", "made": "The slab was cut from the bulk crystal, with 4 trilayers, of which the lowest 2 are held. Its back is bare and relaxed. It keeps the lattice constants of r²SCAN+rVV10, and was relaxed again in each layer's own cell.", "reference": "In some cells the clean face takes another form, which in rev-vdW-DF2 lowers its energy by 0.13 eV per nm², and changes its work function by -0.13 eV. The energies and changes of work function all count from that form, whose gain per area and vacuum level are from runs in one such cell.", "caveat": "This is the stoichiometric face, whose singly bonded Cu have sunk sideways, 1.6 Å from their sites, and move easily. A face without them may be more stable, and wasn't tried."}, "molecule": {"formula": "C₄H₁₀S", "smiles": "SCCCC", "R": "butyl"}, "equation": "R–SH → RS* + H*", "notation": "* marks what is on the face, and a negative energy is downhill from the clean face and the gas. The H* is on one of the face's anions. A tilt is from the face's normal, and the thickness runs from the clean face's highest atom to each molecule's highest, both other than H, and is averaged over the cell's molecules. The change of work function is that of the vacuum level over the face, against that under the slab. It leaves out band bending.", "layers": [{"molecules_per_nm²": 4.84, "area_per_molecule_Å²": 20.7, "molecules_in_the_cell": 3, "k_points": "2×3", "energy_of_the_equation_per_molecule_eV": {"rev-vdW-DF2": -1.9, "r²SCAN+rVV10": -2.05, "optB88-vdW": -2.06, "BEEF-vdW": -1.62}, "energy_per_area_in_rev-vdW-DF2_eV_per_nm²": -9.2, "change_of_work_function_eV": {"rev-vdW-DF2": -0.96, "r²SCAN+rVV10": -0.95, "optB88-vdW": -0.96, "BEEF-vdW": -0.84}, "tilt_of_each_tail_degrees": [18, 21, 33], "thickness_Å": 6.1, "gauche_bonds_within_the_cell's_tails": 0, "each_molecule's_bonds_to_the_face_Å": ["S–Cu 2.16, S–Cu 2.17", "S–Cu 2.16, S–Cu 2.18", "S–Cu 2.15, S–Cu 2.20"], "packings_relaxed_with_the_potential": 407, "DFT's_other_packings_above_it_eV_per_molecule": [0.05, 0.12], "doubts": ["Some of these results are doubtful; see the notes after them."], "notes_on_the_results": {"doubts": ["The molecules have pulled 1 Cu a cell out of the face, so they may go on to etch it."]}}, {"molecules_per_nm²": 3.23, "area_per_molecule_Å²": 31.0, "molecules_in_the_cell": 1, "k_points": "3×3", "energy_of_the_equation_per_molecule_eV": {"rev-vdW-DF2": -1.94, "r²SCAN+rVV10": -2.15, "optB88-vdW": -2.09, "BEEF-vdW": -1.7}, "energy_per_area_in_rev-vdW-DF2_eV_per_nm²": -6.3, "change_of_work_function_eV": {"rev-vdW-DF2": -1.23, "r²SCAN+rVV10": -1.21, "optB88-vdW": -1.23, "BEEF-vdW": -1.12}, "tilt_of_each_tail_degrees": [50], "thickness_Å": 4.7, "gauche_bonds_within_the_cell's_tails": 0, "each_molecule's_bonds_to_the_face_Å": ["S–Cu 2.17, S–Cu 2.20"], "packings_relaxed_with_the_potential": 163, "DFT's_other_packings_above_it_eV_per_molecule": [0.01, 0.01], "notes_on_the_results": {"doubts": ["One of the face's Cu has moved by 1.4 Å under the layer, and the values include that change of the face."]}}], "between_the_densities": {"molecules_per_nm²_with_the_lowest_energy_per_molecule": {"rev-vdW-DF2": 3.23, "r²SCAN+rVV10": 3.23, "optB88-vdW": 3.23, "BEEF-vdW": 3.23}, "one_density_is_within_0.05_eV_of_the_lowest_in_every_method": true, "energy_of_each_added_molecule_eV": {"from 3.23 to 4.84 per nm²": {"rev-vdW-DF2": -1.8, "r²SCAN+rVV10": -1.9, "optB88-vdW": -2.0, "BEEF-vdW": -1.5}}, "note": "An added molecule's energy is a small difference between two layers, which magnifies their errors several times."}, "structure_of_one_layer": {"molecules_per_nm²": 4.84, "cell_Å": [[0.0, 10.362, 0.0], [-5.982, 0.0, 0.0], [0.0, 0.0, 36.0]], "atoms_Å": ["O -5.47 6.92 1.00 held", "Cu -2.01 4.68 2.22 held", "Cu -0.87 7.84 1.72 held", "Cu -4.03 7.78 1.63 held", "Cu -5.60 5.26 1.69 held", "O -2.49 8.65 2.11 held", "O -3.14 5.58 3.47 held", "Cu -2.94 8.86 3.91 held", "Cu -4.65 6.40 4.16 held", "Cu -1.66 6.41 4.21 held", "Cu -0.22 9.05 4.25 held", "O -0.15 7.29 4.84 held", "O -3.20 9.03 5.77", "Cu -0.20 7.32 6.69", "Cu -4.68 9.87 6.55", "Cu -1.70 9.91 6.46", "Cu -3.24 7.29 6.45", "O -3.26 5.58 7.19", "O -0.24 7.33 8.57", "Cu -3.15 5.36 9.06", "Cu 0.94 10.38 11.11", "Cu -4.47 8.04 8.79", "Cu 2.74 7.28 10.93", "O -2.76 8.75 9.33", "O -2.48 1.74 1.00 held", "Cu -5.00 9.86 2.22 held", "Cu -3.86 2.66 1.72 held", "Cu -1.04 2.60 1.63 held", "Cu -2.60 0.08 1.69 held", "O -5.48 3.47 2.11 held", "O -0.15 0.39 3.47 held", "Cu -5.93 3.68 3.91 held", "Cu -1.66 1.22 4.16 held", "Cu -4.65 1.23 4.21 held", "Cu -3.21 3.87 4.25 held", "O -3.14 2.11 4.84 held", "O -0.27 3.84 5.76", "Cu -3.20 2.06 6.70", "Cu -1.78 4.70 6.44", "Cu -4.72 4.70 6.41", "Cu -0.23 2.11 6.51", "O -0.21 0.36 7.22", "O -3.26 2.06 8.58", "Cu -0.34 11.26 9.02", "Cu -4.75 3.20 8.72", "Cu -1.69 3.17 8.69", "Cu -3.09 10.57 8.88", "O -0.20 4.40 9.08", "S -0.37 12.12 11.00", "C -1.80 11.46 11.98", "C -1.68 11.95 13.42", "C -2.84 11.48 14.31", "C -2.69 11.97 15.75", "H -1.82 10.36 11.92", "H -2.72 11.84 11.50", "H -0.72 11.60 13.84", "H -1.64 13.06 13.42", "H -3.79 11.83 13.88", "H -2.89 10.38 14.28", "H -1.76 11.57 16.20", "H -3.53 11.65 16.38", "H -2.63 13.07 15.79", "S 3.40 5.21 11.13", "C 2.02 4.45 12.11", "C 2.07 4.85 13.58", "C 0.87 4.30 14.35", "C 0.84 4.76 15.81", "H 2.09 3.36 11.98", "H 1.07 4.77 11.66", "H 3.01 4.50 14.04", "H 2.08 5.95 13.66", "H -0.06 4.61 13.84", "H 0.87 3.19 14.31", "H 1.74 4.43 16.35", "H -0.04 4.36 16.34", "H 0.80 5.86 15.87", "S 1.64 8.68 12.22", "C 0.06 7.85 12.75", "C -0.30 8.25 14.17", "C -1.54 7.51 14.68", "C -1.89 7.87 16.13", "H 0.22 6.76 12.67", "H -0.74 8.11 12.03", "H 0.56 8.03 14.84", "H -0.46 9.34 14.22", "H -2.40 7.75 14.02", "H -1.38 6.42 14.59", "H -1.07 7.61 16.81", "H -2.79 7.32 16.47", "H -2.10 8.95 16.24", "H -0.24 6.37 8.83", "H -1.95 8.37 8.89", "H -0.30 4.44 10.06"]}, "run_times": ["rev-vdW-DF2 relaxation of a molecule in VASP, with the learned potential PET-MAD-S choosing the steps, 2 runs (15 atoms): 190 to 277 s each on 32 vCPUs (AMD EPYC).", "single points of a molecule in VASP, in rev-vdW-DF2, optB88-vdW, BEEF-vdW (15 atoms): 207 s on 32 vCPUs (Intel Xeon).", "single points of a molecule in VASP, in r²SCAN+rVV10 (15 atoms): 176 s on 32 vCPUs (Intel Xeon).", "search over packings with the learned potential PET-MAD-S and D3, 6 runs (75 to 93 atoms): 656 to 1,158 s each on 32 vCPUs (AMD EPYC).", "rev-vdW-DF2 relaxation in VASP, with the learned potential PET-MAD-S choosing the steps, 3 runs (93 atoms): 934 to 3,926 s each on 32 vCPUs (AMD EPYC).", "rev-vdW-DF2 relaxation in VASP, with the learned potential PET-MAD-S choosing the steps, 7 runs (24 to 48 atoms): 709 to 10,671 s each on 16 vCPUs (AMD EPYC, Intel Xeon).", "single points in VASP, in rev-vdW-DF2, optB88-vdW, BEEF-vdW (93 atoms): 1,107 s on 32 vCPUs (AMD EPYC).", "single points in VASP, in r²SCAN+rVV10, 4 runs (24 to 93 atoms): 269 to 883 s each on 32 vCPUs (AMD EPYC).", "single points in VASP, in rev-vdW-DF2, with spin (93 atoms): 790 s on 32 vCPUs (AMD EPYC).", "single points in VASP, in rev-vdW-DF2, optB88-vdW, BEEF-vdW, 3 runs (24 to 48 atoms): 670 to 1,172 s each on 16 vCPUs (AMD EPYC, Intel Xeon).", "search over packings with the learned potential PET-MAD-S and D3, 6 runs (33 to 39 atoms): 146 to 272 s each on 16 vCPUs (AMD EPYC).", "single points in VASP, in rev-vdW-DF2, with spin (39 atoms): 536 s on 16 vCPUs (AMD EPYC)."]}